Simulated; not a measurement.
{"series": "Adsorption of the chlorosilanes on amorphous InGaZnO₄ with 6.9 OH per nm²", "what_changes": "the number of Cl", "about": "These values are gathered from the members' own records, and the series may have further members that aren't given here. A pair of members is compared in the methods that have both. The methods disagree on it if two put it in opposite orders, each by more than any stated margin, and it's otherwise too close to tell if one is within that margin. Signs are counted likewise. A percentage is null where the mean size is within the margin. Agreement between methods doesn't show that they're right.", "quantities": [{"quantity": "adsorption energy, in eV", "methods_and_checks": ["Plane-wave PAW DFT, with one adsorbate in a periodic slab's cell. A learned potential proposed the poses, r²SCAN+rVV10 relaxed the best, and the other functionals took its lowest structure, which they relaxed again on metals and left as it was elsewhere, so another form may be lower in them. Each value is for the lowest structure found in which the adsorbate stays whole, counted from the clean slab and the free adsorbate, and is negative for binding. A member that reacted in every start, or in effect in its lowest structure, is missing. Reactions weren't searched for and no barrier was calculated, so a member with no remark on a lower product may be only metastable too. Members can also differ in their cell, as each one's coverage shows, and unlike surfaces in their slab's thickness and in how fully they're ended."], "members": [{"member": "SiH4", "note": "0.9 per nm²; no bond to the surface; counted from a metastable form of the clean slab; its class is unchecked against measurements", "r²SCAN+rVV10": -0.37, "rev-vdW-DF2": -0.31, "RPBE-D3": -0.33, "HSE06-D3": -0.42, "ωB97M-V": -0.4}, {"member": "SiH2Cl2", "note": "0.9 per nm²; Si bonded to the surface's O at 1.84 Å, hydrogen-bonded, reaching below the outermost atoms; counted from a metastable form of the clean slab; the search also met a lower product of a reaction, at -2.19 eV in r²SCAN+rVV10; its class is unchecked against measurements", "r²SCAN+rVV10": -1.11, "rev-vdW-DF2": -0.9, "RPBE-D3": -0.74, "HSE06-D3": -1.15, "ωB97M-V": -1.08}, {"member": "SiHCl3", "note": "0.9 per nm²; Si bonded to the surface's O at 1.61 Å, hydrogen-bonded, with 3 Zn–O and 1 O–H bonds of the slab opened, reaching below the outermost atoms; counted from a metastable form of the clean slab; the search also met a lower product of a reaction, at -2.16 eV in r²SCAN+rVV10; its class is unchecked against measurements", "r²SCAN+rVV10": -1.34, "rev-vdW-DF2": -0.98, "RPBE-D3": -0.88, "HSE06-D3": -1.43, "ωB97M-V": -1.28}, {"member": "SiCl4", "note": "0.9 per nm²; Si bonded to the surface's O at 1.77 Å, hydrogen-bonded, reaching below the outermost atoms; counted from a metastable form of the clean slab; the search also met a lower product of a reaction, at -2.56 eV in r²SCAN+rVV10; its class is unchecked against measurements", "r²SCAN+rVV10": -1.26, "rev-vdW-DF2": -0.86, "RPBE-D3": -0.68, "HSE06-D3": -1.27, "ωB97M-V": -1.36}], "agreement": {"margin": 0.05, "all methods": {"on_each_member's_sign": {"agree": 4, "disagree": 0}, "on_each_pair's_order": {"agree": 4, "disagree": 2}}, "rev-vdW-DF2 against r²SCAN+rVV10": {"on_each_member's_sign": {"agree": 4, "disagree": 0}, "on_each_pair's_order": {"agree": 5, "disagree": 0, "too_close_to_tell": 1}, "mean_difference": 0.258, "mean_absolute_difference_as_percent_of_the_mean_size": 25.2, "mean_absolute_difference_in_changes_between_members_as_percent_of_their_mean_size": 38.2}, "RPBE-D3 against r²SCAN+rVV10": {"on_each_member's_sign": {"agree": 4, "disagree": 0}, "on_each_pair's_order": {"agree": 5, "disagree": 1}, "mean_difference": 0.363, "mean_absolute_difference_as_percent_of_the_mean_size": 35.5, "mean_absolute_difference_in_changes_between_members_as_percent_of_their_mean_size": 55.9}, "HSE06-D3 against r²SCAN+rVV10": {"on_each_member's_sign": {"agree": 4, "disagree": 0}, "on_each_pair's_order": {"agree": 6, "disagree": 0}, "mean_difference": -0.0475, "mean_absolute_difference_as_percent_of_the_mean_size": 4.7, "mean_absolute_difference_in_changes_between_members_as_percent_of_their_mean_size": 8.2}, "ωB97M-V against r²SCAN+rVV10": {"on_each_member's_sign": {"agree": 4, "disagree": 0}, "on_each_pair's_order": {"agree": 5, "disagree": 1}, "mean_difference": -0.01, "mean_absolute_difference_as_percent_of_the_mean_size": 5.4, "mean_absolute_difference_in_changes_between_members_as_percent_of_their_mean_size": 17.6}}}]}